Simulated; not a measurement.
{"material": "R3m GeTe(11-20) on Fm-3m CaF₂(111)", "family": "junctions of semiconductors and insulators", "design": {"substrate": "CaF2", "film": "GeTe", "fit": 1}, "method": "One abrupt interface between two stoichiometric slabs in vacuum, at 0 K, with the film strained to the substrate. Indices are on the axes of each space group's standard setting. Each crystal was relaxed beforehand in r²SCAN+rVV10 in VASP. The learned potential PET-MAD ranked its faces and endings, and with D3 chose the arrangement, and but for magnetic metals and some other magnets set the film's thinning and inner displacements and each slab's far face, which DFT holds as they are. r²SCAN+rVV10 in our DFT code (PAW, 480 eV, dipole correction) relaxed up to 6 Å on each side of the interface, and the same atoms of each slab alone, for up to three pairs of endings. The values are those of the pair with the highest work of separation less the cost of its two cuts, which is the potential's less what the bare slabs gain in DFT. Band edges are those of the unstrained bulk crystals in HSE06, plus any spin–orbit shift, lined up by the atoms' potentials in each slab's middle, and followed to the interface along any field there. The spin–orbit shifts of GeTe are HSE06's own, on that build. They're how far the whole zone's edges move, against the mean potential, when the coupling is turned on.", "check_against_measurements": {"summary": "The valence offsets were compared with published measurements on 103 pairs, whatever face was measured, and the conduction offsets on 40, many of them derived from measured gaps. They were 0.91 and 0.93 eV off (root mean square). Half of the valence offsets were within 0.38 eV, but 19 missed by over 1 eV, and the worst by 3.9 eV. Sorted afterwards, those with a face that is said to be made neutral by a partly filled plane, or with a warning of a field, did no better than predicting no change, and those with a gap of over 6 eV were about 1.2 eV off. The work and the dipole are unchecked. About a fifth of the library was added after this comparison: most of its magnets, ordered alloys and semimetals, every crystal of over 24 atoms, and those with Pr, Nd or a noble gas.", "properties": {"valence offset": {"bar": "missed, with a mean error in a change of 0.92 eV, against a bar of 0.35 and 1.76 for predicting no change", "least_change_taken_as_resolved": "0.95 eV"}, "conduction offset": {"bar": "missed, with a mean error in a change of 0.70 eV, against a bar of 0.35 and 1.42 for predicting no change", "least_change_taken_as_resolved": "0.95 eV"}}}, "known_limit": "Our DFT code often warns that a k-mesh, which is shifted off Γ, lacks the crystal's symmetry. For 107 bulk crystals with that warning, the HSE06 gaps were within 0.1 eV of VASP's. Its effect on the slabs is untested.", "warnings": ["Nothing tests how far the two crystals would react in time, or whether this interface could be grown. Other faces, endings or oxygen contents can give very different values."], "caution": "Some of these results are doubtful; see the notes after them.", "substrate": {"formula": "CaF2", "space_group": "Fm-3m", "lattice_lengths_A": [5.427, 5.427, 5.427], "face": "(111)", "cells_in_the_ending": 1, "outer_planes_before_relaxing": "F, Ca at 0.8 Å, F at 1.6 Å", "on_the_relaxed_bare_face": "each element's outermost atom lies at a depth of 0.0 Å for F and 0.8 Å for Ca", "hse06_gap_eV": 9.49, "r2scan_rvv10_gap_without_spin_orbit_coupling_eV": 7.94, "spin_orbit_coupling_included": false, "bare_ionisation_energy_eV": 9.65, "bare_electron_affinity_eV": 0.16}, "film": {"formula": "GeTe", "space_group": "R3m", "lattice_lengths_A": [4.177, 4.177, 10.751], "face": "(11-20)", "cells_in_the_ending": 1, "outer_planes_before_relaxing": "GeTe, GeTe at 2.1 Å", "on_the_relaxed_bare_face": "each element's outermost atom lies at a depth of 0.0 Å for Te and 0.3 Å for Ge", "note": "The lattice lengths are the unstrained crystal's, and the bare levels the strained film's.", "hse06_gap_eV": 0.6, "r2scan_rvv10_gap_without_spin_orbit_coupling_eV": 0.55, "spin_orbit_coupling_included": true, "bare_ionisation_energy_eV": 4.66, "bare_electron_affinity_eV": 4.06}, "fit": "4 cells of GeTe(11-20) on 8 of CaF₂(111), with [1-102] along [10-1], in 102.0 Å² and 232 atoms; the film is strained by +3.1% and −4.6% in the plane and −0.8% along its normal", "values": {"valence_offset_eV": 5.61, "conduction_offset_eV": -3.29, "work_of_separation_J_per_m2": 0.23, "shortest_distance_across_A": 2.07, "interface_dipole_eV": 0.62, "alignment": "straddling (type I), with the lower conduction edge in GeTe and the higher valence edge in GeTe"}, "standard_errors": {}, "definitions": {"valence_offset_eV": "The film's valence edge less the substrate's.", "conduction_offset_eV": "The film's conduction edge less the substrate's.", "work_of_separation_J_per_m2": "The energy to part the interface into two relaxed slabs, with the film still strained.", "shortest_distance_across_A": "The shortest distance between an atom of the substrate and one of the film.", "interface_dipole_eV": "How far joining raises the film's levels against the substrate's, from where a common vacuum level puts them."}, "search": ["the learned potential PET-MAD, with D3's dispersion, relaxed 32 placings, and has a work of separation of 0.35 J/m² for this one", "CaF₂ ends, before relaxing and in one cell of its face, in F, Ca at 0.8 Å, F at 1.6 Å", "GeTe ends, before relaxing and in one cell of its face, in GeTe, GeTe at 2.1 Å"], "other_endings": [], "bonding": "shortest distance across 2.07 Å (Ge–F, the film's atom first); contacts within 1.17 times their covalent radii and 0.7 Å of both atoms' shortest: Ge–F 1.0 per nm² at 2.07 Å, Te–Ca 2.9 per nm² at 3.50–3.61 Å", "structure": {"cell_A": [[-7.675, 0.0, 0.0], [3.837, -13.293, 0.0], [0.0, 0.0, 53.76]], "symbols": "F Ca F F Ca F F Ca F F Ca F F Ca F F Ca F F Ca F F Ca F F Ca F F Ca F F Ca F F Ca F F Ca F F Ca F F Ca F F Ca F F Ca F F Ca F F Ca F F Ca F F Ca F F Ca F F Ca F F Ca F F Ca F F Ca F F Ca F F Ca F F Ca F F Ca F F Ca F F Ca F F Ca F F Ca F F Ca F F Ca F F Ca F F Ca F F Ca F F Ca F F Ca F F Ca F F Ca F F Ca F F Ca F F Ca F F Ca F F Ca F Ge Te Ge Te Ge Te Ge Te Ge Te Ge Te Ge Te Ge Te Ge Te Ge Te Ge Te Ge Te Ge Te Ge Te Ge Te Ge Te Ge Te Ge Te Ge Te Ge Te Ge Te Ge Te Ge Te Ge Te Ge Te Ge Te Ge Te Ge Te Ge Te Ge Te Ge Te Ge Te Ge Te Ge Te Ge Te Ge Te Ge Te Ge Te Ge Te Ge Te Ge Te Ge Te Ge Te Ge Te", "substrate_atoms": 144, "positions_from_the_learned_potential_A": [[-1.91, -9.97, 6.53], [0.0, -8.86, 7.34], [-1.91, -7.75, 8.13], [0.0, -8.86, 9.67], [-1.92, -7.75, 10.46], [-1.92, -9.97, 11.25], [-1.92, -7.75, 12.82], [-1.92, -9.97, 13.6], [0.0, -8.86, 14.38], [-1.92, -9.97, 15.95], [0.0, -8.86, 16.73], [-1.92, -7.75, 17.52], [-0.0, -8.85, 19.1], [-1.92, -7.75, 19.85], [-1.92, -9.95, 20.66], [-1.92, -7.74, 22.23], [-1.9, -9.94, 23.0], [0.01, -8.87, 23.76], [-3.83, -6.64, 6.53], [-1.92, -5.54, 7.34], [-3.83, -4.43, 8.13], [-1.92, -5.54, 9.67], [-3.84, -4.43, 10.46], [-3.84, -6.65, 11.25], [-3.84, -4.43, 12.82], [-3.84, -6.65, 13.6], [-1.92, -5.54, 14.38], [-3.84, -6.65, 15.95], [-1.92, -5.54, 16.73], [-3.84, -4.43, 17.52], [-1.91, -5.53, 19.11], [-3.83, -4.43, 19.83], [-3.83, -6.65, 20.65], [-3.78, -4.48, 22.22], [-3.85, -6.69, 22.95], [-1.92, -5.59, 23.93], [-5.75, -3.32, 6.53], [-3.84, -2.22, 7.34], [-5.75, -1.11, 8.13], [-3.84, -2.22, 9.67], [-5.76, -1.11, 10.46], [-5.76, -3.32, 11.25], [-5.76, -1.11, 12.82], [-5.76, -3.32, 13.6], [-3.84, -2.22, 14.38], [-5.76, -3.32, 15.95], [-3.84, -2.22, 16.73], [-5.76, -1.11, 17.52], [-3.84, -2.21, 19.11], [-5.77, -1.12, 19.88], [-5.73, -3.34, 20.68], [-5.98, -1.2, 22.35], [-5.68, -3.42, 22.97], [-3.84, -2.18, 23.69], [1.92, -9.97, 6.53], [-3.84, -8.86, 7.34], [1.92, -7.75, 8.13], [-3.84, -8.86, 9.67], [1.92, -7.75, 10.46], [1.92, -9.97, 11.25], [1.92, -7.75, 12.82], [1.92, -9.97, 13.6], [-3.84, -8.86, 14.38], [1.92, -9.97, 15.95], [-3.84, -8.86, 16.73], [1.92, -7.75, 17.52], [-3.84, -8.85, 19.09], [1.91, -7.74, 19.83], [1.91, -9.97, 20.63], [1.92, -7.75, 22.17], [1.88, -9.93, 22.92], [-3.9, -8.82, 23.87], [0.0, -6.64, 6.53], [-5.75, -5.54, 7.34], [0.0, -4.43, 8.13], [-5.76, -5.54, 9.67], [-0.0, -4.43, 10.46], [0.0, -6.65, 11.25], [0.0, -4.43, 12.82], [0.0, -6.65, 13.6], [-5.76, -5.54, 14.38], [0.0, -6.65, 15.95], [-5.76, -5.54, 16.73], [0.0, -4.43, 17.52], [-5.76, -5.53, 19.1], [-0.0, -4.43, 19.86], [-0.01, -6.62, 20.69], [-0.02, -4.39, 22.25], [0.03, -6.65, 23.0], [-5.71, -5.56, 23.74], [-1.91, -3.32, 6.53], [0.0, -2.22, 7.34], [-1.91, -1.11, 8.13], [0.0, -2.22, 9.67], [-1.92, -1.11, 10.46], [-1.92, -3.32, 11.25], [-1.92, -1.11, 12.82], [-1.92, -3.32, 13.6], [0.0, -2.22, 14.38], [-1.92, -3.32, 15.95], [0.0, -2.22, 16.73], [-1.92, -1.11, 17.52], [0.0, -2.21, 19.13], [-1.91, -1.12, 19.87], [-1.93, -3.31, 20.7], [-1.72, -1.19, 22.4], [-1.95, -3.39, 23.03], [0.2, -2.99, 24.57], [0.0, -13.29, 6.53], [1.92, -12.19, 7.34], [0.0, -11.08, 8.13], [1.92, -12.19, 9.67], [-0.0, -11.08, 10.46], [-3.84, -0.0, 11.25], [0.0, -11.08, 12.82], [-3.84, 0.0, 13.6], [1.92, -12.19, 14.38], [-3.84, 0.0, 15.95], [1.92, -12.19, 16.73], [0.0, -11.08, 17.52], [1.89, -12.21, 19.12], [-0.01, -11.07, 19.84], [-3.84, -0.09, 20.76], [-0.03, -11.08, 22.17], [0.01, -13.29, 23.0], [1.86, -12.08, 23.72], [-3.83, -13.29, 6.53], [-1.92, -12.19, 7.34], [-3.83, -11.08, 8.13], [-1.92, -12.19, 9.67], [-3.84, -11.08, 10.46], [0.0, -0.0, 11.25], [-3.84, -11.08, 12.82], [0.0, 0.0, 13.6], [-1.92, -12.19, 14.38], [0.0, 0.0, 15.95], [-1.92, -12.19, 16.73], [-3.84, -11.08, 17.52], [-1.9, -12.21, 19.13], [-3.84, -11.06, 19.83], [-3.85, -13.24, 20.69], [-3.82, -10.98, 22.21], [-3.85, -13.09, 22.99], [-1.89, -12.2, 23.77], [-6.53, -2.21, 46.89], [-3.86, -3.93, 47.23], [-2.66, -2.36, 45.33], [-4.85, -0.62, 45.1], [-6.68, -2.4, 42.91], [-3.89, -3.92, 43.03], [-2.81, -2.45, 40.93], [-4.91, -0.66, 40.93], [-6.64, -2.45, 38.86], [-3.95, -3.98, 38.86], [-2.81, -2.45, 36.79], [-4.91, -0.66, 36.79], [-6.64, -2.45, 34.72], [-3.95, -3.98, 34.72], [-2.81, -2.45, 32.65], [-4.91, -0.66, 32.65], [-6.74, -2.45, 30.55], [-3.9, -3.93, 30.57], [-2.76, -2.39, 28.33], [-4.84, -0.57, 28.49], [-6.76, -2.33, 26.3], [-3.96, -3.99, 26.44], [-4.62, -8.86, 46.89], [-1.94, -10.57, 47.23], [-0.74, -9.0, 45.33], [-2.93, -7.27, 45.1], [-4.76, -9.04, 42.91], [-1.97, -10.57, 43.03], [-0.89, -9.1, 40.93], [-2.99, -7.3, 40.93], [-4.73, -9.1, 38.86], [-2.03, -10.63, 38.86], [-0.89, -9.1, 36.79], [-2.99, -7.3, 36.79], [-4.73, -9.1, 34.72], [-2.03, -10.63, 34.72], [-0.89, -9.1, 32.65], [-2.99, -7.3, 32.65], [-4.77, -9.06, 30.65], [-2.0, -10.59, 30.6], [-0.77, -8.98, 28.35], [-2.99, -7.3, 28.48], [-4.65, -8.91, 26.66], [-1.98, -10.53, 26.48], [-1.74, -5.53, 46.89], [0.93, -7.25, 47.23], [-5.53, -5.68, 45.33], [-0.06, -3.95, 45.1], [-1.88, -5.72, 42.91], [0.91, -7.24, 43.03], [-5.68, -5.78, 40.93], [-0.11, -3.98, 40.93], [-1.85, -5.78, 38.86], [0.85, -7.3, 38.86], [-5.68, -5.78, 36.79], [-0.11, -3.98, 36.79], [-1.85, -5.78, 34.72], [0.85, -7.3, 34.72], [-5.68, -5.78, 32.65], [-0.11, -3.98, 32.65], [-1.9, -5.75, 30.62], [0.87, -7.26, 30.6], [-5.6, -5.69, 28.29], [-0.14, -3.99, 28.34], [-1.85, -5.61, 26.55], [0.88, -7.31, 26.45], [0.18, -12.18, 46.89], [-0.98, -0.6, 47.23], [-3.62, -12.33, 45.33], [1.86, -10.59, 45.1], [0.04, -12.37, 42.91], [-1.01, -0.6, 43.03], [-3.77, -12.42, 40.93], [1.81, -10.63, 40.93], [0.07, -12.42, 38.86], [-1.07, -0.66, 38.86], [-3.77, -12.42, 36.79], [1.81, -10.63, 36.79], [0.07, -12.42, 34.72], [-1.07, -0.66, 34.72], [-3.77, -12.42, 32.65], [1.81, -10.63, 32.65], [0.04, -12.39, 30.62], [-1.04, -0.61, 30.56], [-3.63, -12.34, 28.31], [1.82, -10.63, 28.49], [0.12, -12.18, 26.66], [-1.01, -0.53, 26.35]], "relaxed_positions_A": [[-1.91, -9.97, 6.53], [0.0, -8.86, 7.34], [-1.91, -7.75, 8.13], [0.0, -8.86, 9.67], [-1.92, -7.75, 10.46], [-1.92, -9.97, 11.25], [-1.92, -7.75, 12.82], [-1.92, -9.97, 13.6], [0.0, -8.86, 14.38], [-1.92, -9.97, 15.95], [0.0, -8.86, 16.73], [-1.92, -7.75, 17.52], [0.0, -8.86, 19.07], [-1.91, -7.75, 19.85], [-1.92, -9.96, 20.62], [-1.91, -7.75, 22.17], [-1.9, -9.93, 23.0], [0.02, -8.86, 23.68], [-3.83, -6.64, 6.53], [-1.92, -5.54, 7.34], [-3.83, -4.43, 8.13], [-1.92, -5.54, 9.67], [-3.84, -4.43, 10.46], [-3.84, -6.65, 11.25], [-3.84, -4.43, 12.82], [-3.84, -6.65, 13.6], [-1.92, -5.54, 14.38], [-3.84, -6.65, 15.95], [-1.92, -5.54, 16.73], [-3.84, -4.43, 17.52], [-1.91, -5.53, 19.07], [-3.82, -4.43, 19.85], [-3.83, -6.64, 20.62], [-3.78, -4.46, 22.18], [-3.83, -6.67, 22.95], [-1.9, -5.59, 23.78], [-5.75, -3.32, 6.53], [-3.84, -2.22, 7.34], [-5.75, -1.11, 8.13], [-3.84, -2.22, 9.67], [-5.76, -1.11, 10.46], [-5.76, -3.32, 11.25], [-5.76, -1.11, 12.82], [-5.76, -3.32, 13.6], [-3.84, -2.22, 14.38], [-5.76, -3.32, 15.95], [-3.84, -2.22, 16.73], [-5.76, -1.11, 17.52], [-3.83, -2.2, 19.08], [-5.77, -1.12, 19.9], [-5.72, -3.34, 20.65], [-5.98, -1.2, 22.29], [-5.69, -3.4, 22.97], [-3.84, -2.16, 23.6], [1.92, -9.97, 6.53], [-3.84, -8.86, 7.34], [1.92, -7.75, 8.13], [-3.84, -8.86, 9.67], [1.92, -7.75, 10.46], [1.92, -9.97, 11.25], [1.92, -7.75, 12.82], [1.92, -9.97, 13.6], [-3.84, -8.86, 14.38], [1.92, -9.97, 15.95], [-3.84, -8.86, 16.73], [1.92, -7.75, 17.52], [-3.84, -8.85, 19.06], [1.92, -7.74, 19.84], [1.92, -9.97, 20.61], [1.93, -7.74, 22.14], [1.9, -9.91, 22.92], [-3.86, -8.83, 23.76], [0.0, -6.64, 6.53], [-5.75, -5.54, 7.34], [0.0, -4.43, 8.13], [-5.76, -5.54, 9.67], [-0.0, -4.43, 10.46], [0.0, -6.65, 11.25], [0.0, -4.43, 12.82], [0.0, -6.65, 13.6], [-5.76, -5.54, 14.38], [0.0, -6.65, 15.95], [-5.76, -5.54, 16.73], [0.0, -4.43, 17.52], [-5.75, -5.53, 19.07], [0.0, -4.43, 19.87], [0.0, -6.63, 20.65], [-0.01, -4.38, 22.18], [0.03, -6.64, 22.99], [-5.72, -5.56, 23.66], [-1.91, -3.32, 6.53], [0.0, -2.22, 7.34], [-1.91, -1.11, 8.13], [0.0, -2.22, 9.67], [-1.92, -1.11, 10.46], [-1.92, -3.32, 11.25], [-1.92, -1.11, 12.82], [-1.92, -3.32, 13.6], [0.0, -2.22, 14.38], [-1.92, -3.32, 15.95], [0.0, -2.22, 16.73], [-1.92, -1.11, 17.52], [0.01, -2.21, 19.1], [-1.9, -1.12, 19.89], [-1.93, -3.31, 20.66], [-1.7, -1.19, 22.33], [-1.93, -3.39, 23.05], [0.14, -2.93, 24.42], [0.0, -13.29, 6.53], [1.92, -12.19, 7.34], [0.0, -11.08, 8.13], [1.92, -12.19, 9.67], [-0.0, -11.08, 10.46], [-3.84, -0.0, 11.25], [0.0, -11.08, 12.82], [-3.84, 0.0, 13.6], [1.92, -12.19, 14.38], [-3.84, 0.0, 15.95], [1.92, -12.19, 16.73], [0.0, -11.08, 17.52], [1.89, -12.2, 19.09], [-0.01, -11.08, 19.86], [-3.83, -0.08, 20.74], [-0.02, -11.06, 22.14], [0.02, -13.27, 23.01], [1.88, -12.08, 23.64], [-3.83, -13.29, 6.53], [-1.92, -12.19, 7.34], [-3.83, -11.08, 8.13], [-1.92, -12.19, 9.67], [-3.84, -11.08, 10.46], [0.0, -0.0, 11.25], [-3.84, -11.08, 12.82], [0.0, 0.0, 13.6], [-1.92, -12.19, 14.38], [0.0, 0.0, 15.95], [-1.92, -12.19, 16.73], [-3.84, -11.08, 17.52], [-1.9, -12.21, 19.09], [-3.83, -11.06, 19.84], [-3.84, -13.24, 20.65], [-3.82, -10.99, 22.17], [-3.84, -13.11, 22.99], [-1.88, -12.2, 23.68], [-6.6, -2.23, 46.89], [-3.93, -3.95, 47.22], [-2.72, -2.38, 45.33], [-4.92, -0.64, 45.1], [-6.75, -2.42, 42.91], [-3.95, -3.94, 43.02], [-2.87, -2.48, 40.93], [-4.97, -0.68, 40.93], [-6.71, -2.48, 38.86], [-4.01, -4.0, 38.86], [-2.87, -2.48, 36.79], [-4.97, -0.68, 36.79], [-6.71, -2.48, 34.71], [-4.01, -4.0, 34.71], [-2.87, -2.48, 32.64], [-4.97, -0.68, 32.64], [-6.78, -2.46, 30.58], [-3.93, -3.94, 30.52], [-2.79, -2.41, 28.35], [-4.88, -0.6, 28.45], [-6.77, -2.33, 26.25], [-3.9, -3.99, 26.4], [-4.68, -8.88, 46.89], [-2.01, -10.6, 47.22], [-0.8, -9.02, 45.33], [-3.0, -7.29, 45.1], [-4.83, -9.07, 42.91], [-2.04, -10.59, 43.02], [-0.95, -9.12, 40.93], [-3.05, -7.32, 40.93], [-4.79, -9.12, 38.86], [-2.09, -10.65, 38.86], [-0.95, -9.12, 36.79], [-3.05, -7.32, 36.79], [-4.79, -9.12, 34.71], [-2.09, -10.65, 34.71], [-0.95, -9.12, 32.64], [-3.05, -7.32, 32.64], [-4.85, -9.08, 30.65], [-2.03, -10.59, 30.56], [-0.81, -9.01, 28.37], [-3.03, -7.32, 28.5], [-4.66, -8.92, 26.69], [-1.97, -10.52, 26.45], [-1.8, -5.56, 46.89], [0.87, -7.27, 47.22], [-5.6, -5.7, 45.33], [-0.12, -3.97, 45.1], [-1.95, -5.74, 42.91], [0.84, -7.27, 43.02], [-5.75, -5.8, 40.93], [-0.18, -4.0, 40.93], [-1.91, -5.8, 38.86], [0.78, -7.32, 38.86], [-5.75, -5.8, 36.79], [-0.18, -4.0, 36.79], [-1.91, -5.8, 34.71], [0.78, -7.32, 34.71], [-5.75, -5.8, 32.64], [-0.18, -4.0, 32.64], [-1.95, -5.76, 30.65], [0.86, -7.25, 30.55], [-5.62, -5.69, 28.27], [-0.16, -3.98, 28.31], [-1.83, -5.64, 26.64], [0.9, -7.32, 26.42], [0.12, -12.2, 46.89], [-1.05, -0.63, 47.22], [-3.68, -12.35, 45.33], [1.8, -10.61, 45.1], [-0.03, -12.39, 42.91], [-1.08, -0.62, 43.02], [-3.83, -12.45, 40.93], [1.74, -10.65, 40.93], [0.01, -12.45, 38.86], [-1.14, -0.68, 38.86], [-3.83, -12.45, 36.79], [1.74, -10.65, 36.79], [0.01, -12.45, 34.71], [-1.14, -0.68, 34.71], [-3.83, -12.45, 32.64], [1.74, -10.65, 32.64], [-0.03, -12.41, 30.62], [-1.06, -0.63, 30.51], [-3.67, -12.37, 28.32], [1.77, -10.66, 28.45], [0.08, -12.2, 26.63], [-0.99, -0.52, 26.3]], "largest_force_eV_per_A": 0.041}, "notes_on_the_results": {"warnings": ["Alone, the slab of GeTe has states deep in its gap, as a face that isn't fully reconstructed does. Its bare levels, the dipole and the work may therefore be far from a real surface's, and so may the line-up where the crystals hardly bond.", "The comparison with measurements had no search of the whole zone, and took every spin–orbit shift from r²SCAN, so it doesn't test how the edges of GeTe are found here."]}, "run_times": ["structure search with the learned potential PET-MAD and D3 (232 atoms): 843 s on 16 vCPUs (AMD EPYC).", "r²SCAN+rVV10 potentials and edges of a bulk crystal in our DFT code, 2 runs (2 to 3 atoms): 9 to 11 s each on 16 vCPUs (AMD EPYC, Intel Xeon).", "HSE06 band edges of a bulk crystal in our DFT code, 2 runs (2 to 3 atoms): 5 to 11 s each on 16 vCPUs (AMD EPYC, Intel Xeon).", "r²SCAN+rVV10 relaxation of a slab in our DFT code, 3 runs (88 to 232 atoms): 110 to 1,898 s each on 16 vCPUs (AMD EPYC).", "r²SCAN+rVV10 single point of a slab in our DFT code (232 atoms): 359 s on 60 vCPUs (Intel Xeon).", "r²SCAN+rVV10 single point of a slab in our DFT code, 2 runs (88 to 144 atoms): 101 to 141 s each on 16 vCPUs (AMD EPYC).", "HSE06 band edges of CaF₂, at listed points and over the zone, in our DFT code (3 atoms): 7 s on 16 vCPUs (AMD EPYC).", "HSE06 band edges of GeTe, at listed points and over the zone, in our DFT code (2 atoms): 11 s on 16 vCPUs (AMD EPYC).", "HSE06 band edges of GeTe over the zone, without and with spin–orbit coupling, each started from r²SCAN, in our DFT code (2 atoms): 110 s on 16 vCPUs (Intel Xeon)."]}